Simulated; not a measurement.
{"property": "local vibrational modes of a defect", "host": "wurtzite AlN", "formula": "AlN", "defect": "B on a site of Al paired with Ga on a site of Al", "symbol": "B_Al–Ga_Al", "charge": "0", "space_group_of_the_host": "P6_3mc", "series": ["Local modes of B on a site of Al paired with another defect, in wurtzite AlN", "Local modes of B_Al–Ga_Al in wurtzite AlN, by charge", "Local modes of B_Al–Ga_Al(0) across hosts"], "method": "Every value is calculated by DFT, and not measured, in the plane-wave PAW program VASP 6.6.1, and is in the meta-GGA r²SCAN unless it's under another method's name. The cell has 72 sites, on the lattice of r²SCAN in our DFT code, with one mean-value k-point, a cutoff of 500 eV and the PAW files Al, B_GW, Ga_d_GW and N_GW_new. Each run began with a rough one in PBEsol. The form and spin that it starts from were the lowest at this charge in HSE06, in a search of many sites, shapes and spins in our DFT code, on an earlier build, in which this charge is stable for some Fermi levels. That leaves out states whose carrier spreads into the host's bands. Such a search misses a lower form in about 4% of cases. r²SCAN relaxed that start, and moved the light atom (B#1) by ±0.02 Å along three axes. The other force constants began as the perfect supercell's in r²SCAN, with guessed springs for new bonds. Those that a local mode needs were then calculated, by further moves along it, until at least 95% of it lay along calculated moves. That analysis is by our own code. To compare methods, the screened hybrid HSE06 and the GGAs PBEsol and RPBE were each set to relax the defect in that cell, and to move it there along the highest of those modes, up to three (only the highest of a degenerate set), allowing for a small change in their shape. All keep that one lattice. Each method's own would change its values. There is no dispersion term, spin–orbit coupling, temperature or zero-point expansion of the lattice.", "lab_check": "For modes of heavier atoms, r²SCAN passed a check against 45 measured lines in semiconductors, with none in an oxide. It found no mode for one. Its harmonic values of the rest were 2.0% off on average and 9% at worst, and its changes between defects in one host were 8% off, with the right sign in 269 of the 270 that were over 3%. HSE06 was about 2% off, and PBEsol and RPBE 3 to 4% too low. Over both H and heavier atoms, 45 isotope shifts were 4.6% off. Most of the measured lines were read in abstracts, reviews and tables, and no mode in a gap of the host's bands was among them.", "known_error": "In 95 defects in oxides, nitrides and other crystals with wide gaps, a cell of about twice this size changed local modes by 0.5% on average and 2.6% at most, but for one that relaxed otherwise. A 2×2×2 k-mesh changed those of about 120 defects by 0.2% on average and 3% at most. Harder PAW files at 950 eV changed 115 defects' modes by 0.5% on average and 7% at most. Moving every atom changed three defects' by at most 0.2%. A mode near a band's edge can count as local in one cell and not in another, and one can be missed if it's weakly localised, above all in a gap, or if it lies mostly on a displaced neighbour. Under 1,000 cm⁻¹ HSE06's values, which come from its forces, are now and then rough. ", "definitions": "A local mode here lies outside the perfect crystal's phonon bands (over 1% above their top, or in a gap and 2.5% clear of them), and has at least 30% of its kinetic energy on the light atoms and their neighbours. The defect's other atoms may have modes of their own, which are given apart, and only where they were calculated and lie over 2% above the bands. The point group is that of the atoms within about 3 Å of the defect, to 0.05 Å. Modes that it makes degenerate are given as one, at their mean, since the cell's shape and its k-points can split them, and can lower the point group too. Wavenumbers are harmonic unless they're called anharmonic, and are for each element's commonest isotope. Whether a mode shows in infrared absorption or Raman scattering isn't calculated. A light atom's force constants and own wavenumbers are with every other atom held, along its three principal axes, and aren't lines of a spectrum. Its quartiles are those of the wavenumbers among which its kinetic energy along that axis is shared once all atoms move. Inside the host's bands these are rough, since they rest mostly on the perfect crystal's force constants, and are no sharp lines. A small v is a vacancy.", "structure_in_r²SCAN": {"shape": "One B lies on a 4-fold site of Al, with 4 N at 1.66 to 1.69 Å. One Ga lies on a 4-fold site of Al, with 4 N at 1.92 to 1.99 Å. Those two atoms are 3.04 Å apart.", "point_group": "Cs", "atoms_Å": {"B#1": "0.000 0.000 0.000", "N#2": "-0.002 0.002 1.656", "N#3": "1.376 -0.797 -0.506", "N#4": "-1.376 -0.798 -0.568", "N#5": "0.003 1.591 -0.568", "Ga#6": "1.517 -0.876 -2.488"}, "largest_force_left_eV/Å": 0.006}, "electrons_in_r²SCAN": {"net_spin_μB": 0, "least_gap_within_one_spin_at_the_k_point_eV": 5.78, "energies_of_other_net_spins_above_it_unrelaxed_eV": {"2 μB": 5.74}}, "top_of_the_host's_phonon_bands_in_r²SCAN": "898 cm⁻¹, from the force constants of a perfect cell of 160 sites. Those lack the long-range field of the longest longitudinal optical waves, which may lie higher, or in a gap. Without that field a gap among the optical bands can also close, and a mode in it then isn't listed.", "local_modes": [{"r²SCAN_wavenumber_cm⁻¹": 594, "degeneracy": 1, "lies": "in the gap between the host's phonon bands, from 577 to 623 cm⁻¹", "motion": "It mainly stretches N#2–B#1.", "shares_of_its_kinetic_energy": {"B#1": 0.18, "N#2": 0.15, "N#3": 0.13, "N#4": 0.02}, "moves_for_a_longest_of_1": {"B#1": "0.38 -0.15 -0.91", "N#2": "0.18 -0.09 0.78", "N#3": "-0.65 0.34 -0.18", "N#4": "0.26 0.06 -0.15", "N#5": "0.11 -0.22 -0.12"}, "changes_of_bonds_with_those_moves": {"B#1–N#2": 1.69, "B#1–N#3": -1.31, "B#1–N#4": -0.26, "B#1–N#5": -0.33}, "isotopes_in_r²SCAN": [{"change": "¹⁰B in place of ¹¹B at B#1", "wavenumber_cm⁻¹": 600, "shift_cm⁻¹": 5.2}], "by_method_cm⁻¹": {"r²SCAN": 594, "HSE06": 612, "PBEsol": 616, "RPBE": 617}, "methods'_range_as_%_of_their_mean": 3.6}], "light_atoms_in_r²SCAN": [{"atom": "B#1", "neighbours_Å": {"N#2": 1.656, "N#3": 1.669, "N#4": 1.689, "N#5": 1.689}, "principal_axes": [{"axis": "-0.28 0.16 0.95", "force_constant_eV/Å²": 16.8, "own_wavenumber_cm⁻¹": 644, "quartiles_cm⁻¹": [540, 590, 760]}, {"axis": "0.83 -0.46 0.32", "force_constant_eV/Å²": 15.2, "own_wavenumber_cm⁻¹": 613, "quartiles_cm⁻¹": [530, 560, 710]}, {"axis": "0.49 0.87 0.00", "force_constant_eV/Å²": 14.6, "own_wavenumber_cm⁻¹": 600, "quartiles_cm⁻¹": [500, 520, 710]}]}], "bonds_by_method_Å": {"mean from B#1 to N#2, N#3, N#4 and N#5": {"r²SCAN": 1.676, "HSE06": 1.667, "PBEsol": 1.661, "RPBE": 1.664}}, "host_crystal": {"primitive_cell_Å": ["3.1071 0.0000 0.0000", "-1.5536 2.6908 0.0000", "0.0000 0.0000 4.9789"], "supercell_matrices": {"72 sites": [[-3, -1, -1], [3, 1, -1], [0, -3, 1]]}}, "run_times": ["r²SCAN relaxation, force constants and local modes, in VASP, in the small cell (72 atoms): 1,990 s on 16 vCPUs (Intel Xeon).", "HSE06 relaxation and displacements, in VASP, in the small cell (72 atoms): 670 s on 16 vCPUs (Intel Xeon).", "PBEsol relaxation and displacements, in VASP, in the small cell (72 atoms): 145 s on 16 vCPUs (AMD EPYC).", "RPBE relaxation and displacements, in VASP, in the small cell (72 atoms): 165 s on 16 vCPUs (Intel Xeon).", "r²SCAN single point at another spin, in VASP, in the small cell (72 atoms): 146 s on 16 vCPUs (AMD EPYC)."]}